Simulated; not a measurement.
{"material": "Fm-3m Ir(100) on I4mm BaSrTi₂O₆(110) [perovskite (100)]", "family": "metals on semiconductors and insulators", "design": {"substrate": "BaSrTi2O6", "film": "Ir", "fit": 1}, "method": "One abrupt interface between two stoichiometric slabs in vacuum, at 0 K, with the film strained to the substrate. Indices are on the axes of each space group's standard setting. Each crystal was relaxed beforehand in r²SCAN+rVV10 in VASP. The learned potential PET-MAD ranked its faces and endings, and with D3 chose the arrangement, and but for magnetic metals and some other magnets set the film's thinning and inner displacements and each slab's far face, which DFT holds as they are. r²SCAN+rVV10 in our DFT code (PAW, 480 eV, dipole correction) relaxed up to 6 Å on each side of the interface, and the same atoms of each slab alone, for up to three pairs of endings. The values are those of the pair with the highest work of separation less the cost of its two cuts, which is the potential's less what the bare slabs gain in DFT. Band edges are those of the unstrained bulk crystals in HSE06, plus any spin–orbit shift from r²SCAN in VASP, lined up by the atoms' potentials in each slab's middle, and followed to the interface along any field there.", "check_against_measurements": {"summary": "The barriers were compared with published measurements on 249 pairs, whatever face was measured and with a pair's two barriers related by its measured gap, and were 0.45 eV off for electrons and 0.53 for holes (root mean square), with the largest misses on wide gaps. Their differences between two substrates under one metal beat predicting none, though for electrons only narrowly without the gaps of over 5 eV, but those between two metals on one substrate didn't: they were 0.44 eV off against 0.38, though 70% of those measured at 0.2 eV or more had the right sign. The works were compared with those of 62 pairs, mostly from liquid drops on ceramics or glass and then raised by 28% (the median by which the solid metals' calculated surface energies exceed their liquids' measured surface tensions), and were 0.76 J/m² too high on average, most of all on nitrides, SiC and diamond, and their differences were worse than predicting none (1.04 against 0.54 J/m²). The dipole is unchecked. Where two metals' barriers were calculated to differ by 0.65 eV or more, the measured difference was typically a third of that, so a ranking of metals is the calculation's, and may not hold in real contacts. The 25 electron barriers that were calculated at 0.6 eV or less, with 1.5 eV or more for holes, were 0.5 eV too low on average. About a fifth of the library was added after this comparison: most of its magnets, ordered alloys and semimetals, every crystal of over 24 atoms, and those with Pr, Nd or a noble gas. Eleven electron barriers with those metals, seven of them Cr's, were then 0.77 eV off, or 0.43 without Cr on BN, which was 2.2 eV too low. Three more were stopped unfinished.", "properties": {"electron barrier": {"bar": "missed, with an error in a change of substrate of 0.63 eV, against a bar of 0.40 and 1.31 for predicting no change", "least_change_taken_as_resolved": "0.65 eV"}, "hole barrier": {"bar": "missed, with an error in a change of substrate of 0.80 eV, against a bar of 0.40 and 1.71 for predicting no change", "least_change_taken_as_resolved": "0.8 eV"}}, "failed": {"a barrier's change between two metals on one substrate": "an error of 0.44 eV, against a bar of 0.40 and 0.38 for predicting no change", "work of separation": "an error in a change of 1.04 J/m², against a bar of 0.45 and 0.54 for predicting no change"}}, "known_limit": "Against measurements of liquid metals on crystals with a gap, this method's works of separation did worse than predicting no change. They are those of ideal, clean faces, and can be many times the measured ones, above all on diamond, SiC and nitrides. Our DFT code often warns that a k-mesh, which is shifted off Γ, lacks the crystal's symmetry. For 107 bulk crystals with that warning, the HSE06 gaps were within 0.1 eV of VASP's. Its effect on the slabs is untested.", "warnings": ["BaSrTi₂O₆ is a small ordered cell, which stands for a crystal whose mixed atoms are usually disordered. Its gap and band edges may differ from a random one's by a few tenths of an eV.", "Nothing tests how far the two crystals would react in time, or whether this interface could be grown. Other faces, endings or oxygen contents can give very different values."], "substrate": {"formula": "BaSrTi2O6", "space_group": "I4mm", "lattice_lengths_A": [5.577, 5.577, 7.928], "face": "(110)", "cells_in_the_ending": 1, "outer_planes_before_relaxing": "Ti₂O₄, BaSrO₂ at 2.0 Å", "on_the_relaxed_bare_face": "each element's outermost atom lies at a depth of 0.0 Å for O, 0.1 Å for Ti, 1.8 Å for Sr and 1.9 Å for Ba", "hse06_gap_eV": 3.31, "r2scan_rvv10_gap_without_spin_orbit_coupling_eV": 2.23, "spin_orbit_coupling_included": true, "bare_ionisation_energy_eV": 7.32, "bare_electron_affinity_eV": 4.01}, "film": {"formula": "Ir", "space_group": "Fm-3m", "lattice_lengths_A": [3.833, 3.833, 3.833], "face": "(100)", "cells_in_the_ending": 1, "outer_planes_before_relaxing": "Ir, Ir at 1.9 Å", "note": "The lattice lengths are the unstrained crystal's, and the bare levels the strained film's.", "bare_work_function_eV": 5.72}, "fit": "4 cells of Ir(100) on 1 of BaSrTi₂O₆(110), with [01-1] along [1-11], in 31.3 Å² and 78 atoms; the film is strained by +3.4% and +2.9% in the plane and −2.2% along its normal", "values": {"electron_barrier_eV": 0.53, "hole_barrier_eV": 2.78, "work_of_separation_J_per_m2": 2.96, "shortest_distance_across_A": 2.04, "interface_dipole_eV": 1.17}, "standard_errors": {}, "definitions": {"electron_barrier_eV": "The substrate's conduction edge less the Fermi level.", "hole_barrier_eV": "The Fermi level less the substrate's valence edge.", "work_of_separation_J_per_m2": "The energy to part the interface into two relaxed slabs, with the film still strained.", "shortest_distance_across_A": "The shortest distance between an atom of the substrate and one of the film.", "interface_dipole_eV": "How far joining raises the film's levels against the substrate's, from where a common vacuum level puts them."}, "search": ["the learned potential PET-MAD, with D3's dispersion, relaxed 32 placings of 2 pairs of endings, and has a work of separation of 2.95 J/m² for this one", "BaSrTi₂O₆ ends, before relaxing and in one cell of its face, in Ti₂O₄, BaSrO₂ at 2.0 Å", "BaSrTi₂O₆'s indices are on its ordered cell's axes, and its (110) is the (100) face of its parent perovskite"], "other_endings": [], "bonding": "shortest distance across 2.04 Å (Ir–O, the film's atom first); contacts within 1.17 times their covalent radii and 0.7 Å of both atoms' shortest: Ir–O 12.8 per nm² at 2.04–2.05 Å", "structure": {"cell_A": [[5.592, 0.0, 0.0], [-0.029, 5.591, 0.0], [0.0, 0.0, 44.8]], "symbols": "Ba Sr O O O Ti Ti O O O Ba Sr O O O Ti Ti O O O Ba Sr O O O Ti Ti O O O Ba Sr O O O Ti Ti O O O Ba Sr O O O Ti Ti O O O Ir Ir Ir Ir Ir Ir Ir Ir Ir Ir Ir Ir Ir Ir Ir Ir Ir Ir Ir Ir Ir Ir Ir Ir Ir Ir Ir Ir", "substrate_atoms": 50, "positions_from_the_learned_potential_A": [[2.77, 2.82, 6.99], [0.0, 0.01, 7.28], [2.72, 0.03, 7.0], [5.54, 2.87, 7.0], [1.34, 4.23, 8.94], [2.79, 0.01, 8.9], [-0.01, 2.8, 8.9], [4.12, 4.24, 8.92], [1.35, 1.45, 8.93], [4.15, 1.43, 8.91], [5.57, 0.02, 10.96], [2.78, 2.81, 10.95], [5.51, 2.84, 10.93], [2.75, 0.06, 10.93], [4.13, 1.45, 12.88], [-0.01, 2.79, 12.88], [2.77, 5.59, 12.88], [1.33, 1.46, 12.88], [4.11, 4.25, 12.88], [1.32, 4.25, 12.89], [2.76, 2.82, 14.86], [5.58, 0.01, 14.86], [2.74, 0.05, 14.86], [5.53, 2.85, 14.86], [1.32, 4.25, 16.82], [2.77, 5.59, 16.83], [-0.01, 2.79, 16.83], [4.11, 4.25, 16.83], [1.33, 1.46, 16.83], [4.13, 1.45, 16.83], [5.57, 0.02, 18.8], [2.77, 2.8, 18.8], [5.52, 2.84, 18.8], [2.75, 0.06, 18.8], [4.14, 1.45, 20.77], [5.57, 2.79, 20.75], [2.76, 5.59, 20.75], [1.34, 1.47, 20.77], [4.11, 4.25, 20.77], [1.32, 4.25, 20.78], [2.75, 2.82, 22.7], [5.56, 0.02, 22.7], [2.75, 0.05, 22.74], [5.53, 2.85, 22.74], [1.32, 4.25, 24.63], [2.76, 0.04, 24.71], [5.54, 2.84, 24.71], [4.15, 4.25, 24.63], [1.33, 1.42, 24.63], [4.17, 1.42, 24.63], [1.36, 1.43, 37.81], [2.76, 0.03, 36.05], [1.36, 1.43, 34.16], [2.76, 0.04, 32.27], [1.35, 1.43, 30.4], [2.76, 0.03, 28.53], [1.36, 1.43, 26.66], [4.15, 1.43, 37.81], [5.56, 0.03, 36.05], [4.15, 1.43, 34.16], [5.56, 0.04, 32.27], [4.15, 1.44, 30.4], [5.55, 0.04, 28.51], [4.16, 1.43, 26.66], [1.34, 4.23, 37.81], [2.75, 2.83, 36.05], [1.34, 4.23, 34.16], [2.74, 2.83, 32.27], [1.34, 4.23, 30.4], [2.74, 2.83, 28.51], [1.35, 4.23, 26.66], [4.14, 4.23, 37.81], [5.54, 2.83, 36.05], [4.14, 4.23, 34.16], [5.54, 2.83, 32.27], [4.14, 4.23, 30.4], [5.54, 2.83, 28.53], [4.14, 4.23, 26.66]], "relaxed_positions_A": [[2.77, 2.82, 6.99], [0.0, 0.01, 7.28], [2.72, 0.03, 7.0], [5.54, 2.87, 7.0], [1.34, 4.23, 8.94], [2.79, 0.01, 8.9], [-0.01, 2.8, 8.9], [4.12, 4.24, 8.92], [1.35, 1.45, 8.93], [4.15, 1.43, 8.91], [5.57, 0.02, 10.96], [2.78, 2.81, 10.95], [5.51, 2.84, 10.93], [2.75, 0.06, 10.93], [4.13, 1.45, 12.88], [-0.01, 2.79, 12.88], [2.77, 5.59, 12.88], [1.33, 1.46, 12.88], [4.11, 4.25, 12.88], [1.32, 4.25, 12.89], [2.76, 2.82, 14.86], [5.58, 0.01, 14.86], [2.74, 0.05, 14.86], [5.53, 2.85, 14.86], [1.32, 4.25, 16.82], [2.77, 5.59, 16.83], [-0.01, 2.79, 16.83], [4.11, 4.25, 16.83], [1.33, 1.46, 16.83], [4.13, 1.45, 16.83], [5.57, 0.02, 18.8], [2.77, 2.8, 18.8], [5.52, 2.84, 18.8], [2.75, 0.06, 18.8], [4.14, 1.45, 20.77], [5.57, 2.79, 20.77], [2.76, 5.59, 20.77], [1.33, 1.46, 20.77], [4.11, 4.25, 20.77], [1.32, 4.25, 20.77], [2.75, 2.83, 22.72], [5.56, 0.02, 22.71], [2.75, 0.04, 22.73], [5.53, 2.84, 22.73], [1.32, 4.25, 24.64], [2.76, 0.04, 24.71], [5.54, 2.83, 24.71], [4.15, 4.25, 24.64], [1.33, 1.42, 24.64], [4.17, 1.42, 24.64], [1.36, 1.43, 37.81], [2.76, 0.03, 36.05], [1.35, 1.43, 34.16], [2.76, 0.04, 32.28], [1.35, 1.43, 30.4], [2.76, 0.04, 28.56], [1.35, 1.43, 26.68], [4.15, 1.43, 37.81], [5.56, 0.03, 36.05], [4.15, 1.43, 34.16], [5.55, 0.04, 32.28], [4.15, 1.43, 30.4], [5.55, 0.04, 28.51], [4.15, 1.43, 26.68], [1.34, 4.23, 37.81], [2.75, 2.83, 36.05], [1.34, 4.23, 34.16], [2.74, 2.83, 32.28], [1.34, 4.23, 30.4], [2.74, 2.83, 28.51], [1.34, 4.23, 26.68], [4.14, 4.23, 37.81], [5.54, 2.83, 36.05], [4.14, 4.23, 34.16], [5.54, 2.83, 32.28], [4.13, 4.23, 30.4], [5.54, 2.83, 28.56], [4.14, 4.23, 26.68]], "largest_force_eV_per_A": 0.008}, "run_times": ["structure search with the learned potential PET-MAD and D3 (78 atoms): 210 s on 16 vCPUs (AMD EPYC).", "r²SCAN+rVV10 potentials and edges of a bulk crystal in our DFT code (10 atoms): 10 s on 16 vCPUs (AMD EPYC).", "HSE06 band edges of a bulk crystal in our DFT code (10 atoms): 11 s on 16 vCPUs (AMD EPYC).", "r²SCAN+rVV10 relaxation of a slab in our DFT code, 3 runs (28 to 78 atoms): 46 to 306 s each on 16 vCPUs (AMD EPYC).", "r²SCAN+rVV10 single point of a slab in our DFT code, 3 runs (28 to 78 atoms): 31 to 228 s each on 16 vCPUs (AMD EPYC)."]}